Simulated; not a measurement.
{"material": "Fm-3m YH₂(111) on Cmcm BaPdS₂(110)", "family": "metals on semiconductors and insulators", "design": {"substrate": "BaPdS2", "film": "YH2", "fit": 1}, "method": "One abrupt interface between two stoichiometric slabs in vacuum, at 0 K, with the film strained to the substrate. Indices are on the axes of each space group's standard setting. Each crystal was relaxed beforehand in r²SCAN+rVV10 in VASP. The learned potential PET-MAD ranked its faces and endings, and with D3 chose the arrangement, and but for magnetic metals and some other magnets set the film's thinning and inner displacements and each slab's far face, which DFT holds as they are. r²SCAN+rVV10 in our DFT code (PAW, 480 eV, dipole correction) relaxed up to 6 Å on each side of the interface, and the same atoms of each slab alone, for up to three pairs of endings. The values are those of the pair with the highest work of separation less the cost of its two cuts, which is the potential's less what the bare slabs gain in DFT. Band edges are those of the unstrained bulk crystals in HSE06, plus any spin–orbit shift from r²SCAN in VASP, lined up by the atoms' potentials in each slab's middle, and followed to the interface along any field there.", "check_against_measurements": {"summary": "The barriers were compared with published measurements on 249 pairs, whatever face was measured and with a pair's two barriers related by its measured gap, and were 0.45 eV off for electrons and 0.53 for holes (root mean square), with the largest misses on wide gaps. Their differences between two substrates under one metal beat predicting none, though for electrons only narrowly without the gaps of over 5 eV, but those between two metals on one substrate didn't: they were 0.44 eV off against 0.38, though 70% of those measured at 0.2 eV or more had the right sign. The works were compared with those of 62 pairs, mostly from liquid drops on ceramics or glass and then raised by 28% (the median by which the solid metals' calculated surface energies exceed their liquids' measured surface tensions), and were 0.76 J/m² too high on average, most of all on nitrides, SiC and diamond, and their differences were worse than predicting none (1.04 against 0.54 J/m²). The dipole is unchecked. Where two metals' barriers were calculated to differ by 0.65 eV or more, the measured difference was typically a third of that, so a ranking of metals is the calculation's, and may not hold in real contacts. The 25 electron barriers that were calculated at 0.6 eV or less, with 1.5 eV or more for holes, were 0.5 eV too low on average. About a fifth of the library was added after this comparison: most of its magnets, ordered alloys and semimetals, every crystal of over 24 atoms, and those with Pr, Nd or a noble gas. Eleven electron barriers with those metals, seven of them Cr's, were then 0.77 eV off, or 0.43 without Cr on BN, which was 2.2 eV too low. Three more were stopped unfinished.", "properties": {"electron barrier": {"bar": "missed, with an error in a change of substrate of 0.63 eV, against a bar of 0.40 and 1.31 for predicting no change", "least_change_taken_as_resolved": "0.65 eV"}, "hole barrier": {"bar": "missed, with an error in a change of substrate of 0.80 eV, against a bar of 0.40 and 1.71 for predicting no change", "least_change_taken_as_resolved": "0.8 eV"}}, "failed": {"a barrier's change between two metals on one substrate": "an error of 0.44 eV, against a bar of 0.40 and 0.38 for predicting no change", "work of separation": "an error in a change of 1.04 J/m², against a bar of 0.45 and 0.54 for predicting no change"}}, "known_limit": "Against measurements of liquid metals on crystals with a gap, this method's works of separation did worse than predicting no change. They are those of ideal, clean faces, and can be many times the measured ones, above all on diamond, SiC and nitrides.", "warnings": ["Nothing tests how far the two crystals would react in time, or whether this interface could be grown. Other faces, endings or oxygen contents can give very different values."], "caution": "Some of these results are doubtful; see the notes after them.", "substrate": {"formula": "BaPdS2", "space_group": "Cmcm", "lattice_lengths_A": [6.777, 10.667, 5.605], "face": "(110)", "cells_in_the_ending": 1, "outer_planes_before_relaxing": "BaS, S at 1.2 Å, Pd₂ at 2.0 Å, S at 2.8 Å", "on_the_relaxed_bare_face": "each element's outermost atom lies at a depth of 0.0 Å for S, 0.2 Å for Ba and 1.9 Å for Pd", "hse06_gap_eV": 1.2, "r2scan_rvv10_gap_without_spin_orbit_coupling_eV": 0.33, "spin_orbit_coupling_included": true, "bare_ionisation_energy_eV": 4.14, "bare_electron_affinity_eV": 2.94}, "film": {"formula": "YH2", "space_group": "Fm-3m", "lattice_lengths_A": [5.192, 5.192, 5.192], "face": "(111)", "cells_in_the_ending": 1, "outer_planes_before_relaxing": "H, Y at 0.7 Å, H at 1.5 Å, H at 3.0 Å", "on_the_relaxed_bare_face": "each element's outermost atom lies at a depth of 0.0 Å for H and 0.9 Å for Y", "note": "The lattice lengths are the unstrained crystal's, and the bare levels the strained film's.", "bare_work_function_eV": 2.89}, "fit": "6 cells of YH₂(111) on 2 of BaPdS₂(110), with [1-21] along [1-10], in 70.8 Å² and 136 atoms; the film is strained by +1.8% and −0.6% in the plane and +0.0% along its normal", "values": {"electron_barrier_eV": -0.03, "hole_barrier_eV": 1.24, "work_of_separation_J_per_m2": 1.39, "shortest_distance_across_A": 2.65, "interface_dipole_eV": -0.01}, "standard_errors": {"electron_barrier_eV": 0.2, "hole_barrier_eV": 0.2, "interface_dipole_eV": 0.2}, "definitions": {"electron_barrier_eV": "The substrate's conduction edge less the Fermi level.", "hole_barrier_eV": "The Fermi level less the substrate's valence edge.", "work_of_separation_J_per_m2": "The energy to part the interface into two relaxed slabs, with the film still strained.", "shortest_distance_across_A": "The shortest distance between an atom of the substrate and one of the film.", "interface_dipole_eV": "How far joining raises the film's levels against the substrate's, from where a common vacuum level puts them.", "standard_errors": "Rough allowances for tied endings, a field in a slab, charge in r²SCAN's bands or a semimetal's gap on the k-mesh. They aren't statistical, and leave out the method's own error."}, "search": ["the learned potential PET-MAD, with D3's dispersion, relaxed 32 placings, and has a work of separation of 1.59 J/m² for this one", "BaPdS₂ ends, before relaxing and in one cell of its face, in BaS, S at 1.2 Å, Pd₂ at 2.0 Å, S at 2.8 Å", "YH₂ ends, before relaxing and in one cell of its face, in H, Y at 0.7 Å, H at 1.5 Å, H at 3.0 Å"], "other_endings": [], "bonding": "shortest distance across 2.65 Å (Y–S, the film's atom first); contacts within 1.17 times their covalent radii and 0.7 Å of both atoms' shortest: Y–S 16.9 per nm² at 2.65–2.92 Å, Y–Pd 2.8 per nm² at 3.07–3.11 Å", "structure": {"cell_A": [[0.0, 6.319, 0.0], [-11.21, 0.0, 0.0], [0.0, 0.0, 48.0]], "symbols": "Ba S S Pd Pd S S Ba Ba S S Pd Pd S S Ba Ba S S Pd Pd S S Ba Ba S S Pd Pd S S Ba Ba S S Pd Pd S S Ba Ba S S Pd Pd S S Ba Ba S S Pd Pd S S Ba Ba S S Pd Pd S S Ba H Y H H Y H H Y H H Y H H Y H H Y H H Y H H Y H H Y H H Y H H Y H H Y H H Y H H Y H H Y H H Y H H Y H H Y H H Y H H Y H H Y H H Y H H Y H H Y H", "substrate_atoms": 64, "positions_from_the_learned_potential_A": [[-1.4, 1.13, 7.48], [-1.4, 4.35, 7.27], [-4.2, 6.27, 8.3], [-2.81, 4.51, 9.15], [-5.59, 4.5, 9.14], [-1.4, 2.8, 10.02], [-4.2, 4.59, 11.09], [-4.2, 1.38, 11.2], [-1.4, 4.12, 12.9], [-1.4, 0.94, 12.99], [-4.2, 2.68, 14.1], [-2.8, 0.95, 14.9], [-5.6, 0.95, 14.9], [-1.4, 5.54, 15.71], [-4.2, 0.96, 16.81], [-4.2, 4.1, 16.9], [-1.4, 0.49, 18.62], [-1.4, 3.63, 18.71], [-4.2, 5.36, 19.82], [-2.8, 3.63, 20.62], [-5.6, 3.63, 20.62], [-1.4, 1.9, 21.43], [-4.2, 3.64, 22.53], [-4.2, 0.46, 22.62], [-1.36, 3.34, 24.27], [-1.44, 0.19, 24.86], [-4.25, 2.6, 25.47], [-2.83, 1.17, 26.69], [-5.48, 1.98, 27.34], [-1.2, 4.41, 28.92], [-3.14, 1.0, 29.0], [-4.68, 5.21, 26.91], [-7.0, 1.13, 7.48], [-7.01, 4.35, 7.27], [-9.81, 6.27, 8.3], [-8.41, 4.51, 9.15], [-11.2, 4.5, 9.14], [-7.0, 2.8, 10.02], [-9.81, 4.59, 11.09], [-9.81, 1.38, 11.2], [-7.01, 4.12, 12.9], [-7.01, 0.94, 12.99], [-9.81, 2.68, 14.1], [-8.41, 0.95, 14.9], [0.0, 0.95, 14.9], [-7.01, 5.54, 15.71], [-9.81, 0.96, 16.81], [-9.81, 4.1, 16.9], [-7.01, 0.49, 18.62], [-7.01, 3.63, 18.71], [-9.81, 5.36, 19.82], [-8.41, 3.63, 20.62], [0.0, 3.63, 20.62], [-7.01, 1.9, 21.43], [-9.81, 3.64, 22.53], [-9.81, 0.46, 22.62], [-7.04, 2.95, 24.24], [-6.98, 5.96, 24.76], [-9.71, 2.46, 25.77], [-8.24, 1.99, 27.54], [-0.2, 1.08, 26.67], [-6.77, 0.74, 28.87], [-10.5, 1.1, 28.9], [-9.2, 5.3, 26.88], [-3.09, 1.2, 40.73], [-3.09, 5.4, 39.81], [-4.96, 0.12, 39.14], [-3.09, 5.39, 37.62], [-4.96, 0.11, 36.85], [-3.09, 1.16, 36.11], [-4.94, 0.1, 34.57], [-3.07, 1.15, 33.85], [-3.08, 5.33, 33.08], [-3.11, 1.23, 31.7], [-2.96, 5.36, 30.78], [-4.95, 0.03, 31.23], [-6.82, 1.2, 40.73], [-6.82, 5.4, 39.81], [-8.7, 0.12, 39.14], [-6.82, 5.39, 37.62], [-8.69, 0.11, 36.85], [-6.82, 1.16, 36.11], [-8.69, 0.1, 34.58], [-6.82, 1.17, 33.89], [-6.82, 5.37, 33.14], [-6.86, 1.23, 31.71], [-6.83, 5.36, 30.91], [-8.71, 6.32, 30.88], [-4.95, 4.36, 40.73], [-4.96, 2.24, 39.81], [-6.83, 3.28, 39.14], [-4.96, 2.23, 37.62], [-6.82, 3.27, 36.85], [-4.96, 4.32, 36.11], [-6.81, 3.28, 34.58], [-4.95, 4.29, 33.86], [-4.94, 2.17, 33.08], [-5.02, 4.19, 31.62], [-4.96, 2.11, 30.65], [-6.81, 3.34, 30.15], [-10.56, 1.2, 40.73], [-10.56, 5.4, 39.81], [-1.23, 0.12, 39.14], [-10.56, 5.39, 37.62], [-1.22, 0.11, 36.85], [-10.56, 1.16, 36.11], [-1.21, 0.1, 34.57], [-10.56, 1.14, 33.85], [-10.55, 5.33, 33.06], [-10.48, 1.18, 31.68], [-10.67, 5.39, 30.74], [-1.21, 0.13, 31.39], [-8.69, 4.36, 40.73], [-8.69, 2.24, 39.81], [-10.57, 3.28, 39.14], [-8.69, 2.23, 37.62], [-10.56, 3.27, 36.85], [-8.69, 4.32, 36.11], [-10.55, 3.26, 34.57], [-8.69, 4.29, 33.87], [-8.7, 2.18, 33.08], [-8.61, 4.22, 31.63], [-8.68, 2.12, 30.63], [-10.47, 3.27, 30.75], [-1.22, 4.36, 40.73], [-1.22, 2.24, 39.81], [-3.09, 3.28, 39.14], [-1.22, 2.23, 37.62], [-3.09, 3.27, 36.85], [-1.22, 4.32, 36.11], [-3.08, 3.26, 34.57], [-1.21, 4.28, 33.88], [-1.2, 2.2, 33.06], [-1.22, 4.22, 31.73], [-1.22, 2.25, 30.52], [-3.17, 3.26, 30.67]], "relaxed_positions_A": [[-1.4, 1.13, 7.48], [-1.4, 4.35, 7.27], [-4.2, 6.27, 8.3], [-2.81, 4.51, 9.15], [-5.59, 4.5, 9.14], [-1.4, 2.8, 10.02], [-4.2, 4.59, 11.09], [-4.2, 1.38, 11.2], [-1.4, 4.12, 12.9], [-1.4, 0.94, 12.99], [-4.2, 2.68, 14.1], [-2.8, 0.95, 14.9], [-5.6, 0.95, 14.9], [-1.4, 5.54, 15.71], [-4.2, 0.96, 16.81], [-4.2, 4.1, 16.9], [-1.4, 0.49, 18.62], [-1.4, 3.63, 18.71], [-4.2, 5.36, 19.82], [-2.8, 3.63, 20.62], [-5.6, 3.63, 20.62], [-1.4, 1.9, 21.43], [-4.2, 3.64, 22.53], [-4.2, 0.46, 22.62], [-1.33, 3.37, 24.33], [-1.25, 0.25, 24.73], [-4.19, 2.61, 25.58], [-2.67, 0.96, 26.54], [-5.24, 2.0, 27.59], [-1.31, 4.35, 28.89], [-3.18, 1.03, 28.9], [-4.8, 5.27, 26.89], [-7.0, 1.13, 7.48], [-7.01, 4.35, 7.27], [-9.81, 6.27, 8.3], [-8.41, 4.51, 9.15], [-11.2, 4.5, 9.14], [-7.0, 2.8, 10.02], [-9.81, 4.59, 11.09], [-9.81, 1.38, 11.2], [-7.01, 4.12, 12.9], [-7.01, 0.94, 12.99], [-9.81, 2.68, 14.1], [-8.41, 0.95, 14.9], [0.0, 0.95, 14.9], [-7.01, 5.54, 15.71], [-9.81, 0.96, 16.81], [-9.81, 4.1, 16.9], [-7.01, 0.49, 18.62], [-7.01, 3.63, 18.71], [-9.81, 5.36, 19.82], [-8.41, 3.63, 20.62], [0.0, 3.63, 20.62], [-7.01, 1.9, 21.43], [-9.81, 3.64, 22.53], [-9.81, 0.46, 22.62], [-7.0, 2.96, 24.27], [-6.9, 6.04, 24.62], [-9.6, 2.69, 26.03], [-7.91, 2.46, 27.58], [-0.1, 1.12, 26.62], [-6.81, 0.7, 28.84], [-10.65, 1.05, 28.92], [-9.0, 5.64, 26.84], [-3.12, 1.18, 40.68], [-3.12, 5.37, 39.76], [-5.0, 0.1, 39.09], [-3.12, 5.37, 37.56], [-4.99, 0.09, 36.8], [-3.12, 1.13, 36.06], [-4.99, 0.08, 34.53], [-3.12, 1.13, 33.85], [-3.13, 5.3, 33.03], [-3.17, 1.15, 31.66], [-3.01, 5.35, 30.73], [-5.0, -0.03, 31.1], [-6.86, 1.18, 40.68], [-6.86, 5.37, 39.76], [-8.74, 0.1, 39.09], [-6.86, 5.37, 37.56], [-8.73, 0.09, 36.8], [-6.86, 1.13, 36.06], [-8.73, 0.07, 34.53], [-6.87, 1.16, 33.86], [-6.86, 5.35, 33.09], [-6.9, 1.2, 31.66], [-6.88, 5.32, 30.88], [-8.77, 6.28, 30.9], [-4.99, 4.34, 40.68], [-4.99, 2.21, 39.76], [-6.87, 3.26, 39.09], [-4.99, 2.21, 37.56], [-6.86, 3.25, 36.8], [-4.99, 4.29, 36.06], [-6.86, 3.26, 34.53], [-4.99, 4.26, 33.86], [-4.99, 2.15, 33.03], [-5.12, 4.15, 31.59], [-5.01, 2.05, 30.65], [-6.86, 3.3, 30.16], [-10.6, 1.18, 40.68], [-10.6, 5.37, 39.76], [-1.26, 0.1, 39.09], [-10.6, 5.37, 37.56], [-1.26, 0.09, 36.8], [-10.6, 1.13, 36.06], [-1.25, 0.07, 34.53], [-10.59, 1.12, 33.83], [-10.6, 5.29, 33.01], [-10.55, 1.12, 31.65], [-10.77, 5.36, 30.7], [-1.28, 0.1, 31.27], [-8.73, 4.34, 40.68], [-8.73, 2.21, 39.76], [-10.6, 3.26, 39.09], [-8.73, 2.21, 37.56], [-10.6, 3.25, 36.8], [-8.73, 4.29, 36.06], [-10.6, 3.23, 34.53], [-8.73, 4.25, 33.85], [-8.74, 2.15, 33.01], [-8.62, 4.15, 31.58], [-8.75, 2.06, 30.55], [-10.53, 3.23, 30.82], [-1.25, 4.34, 40.68], [-1.26, 2.21, 39.76], [-3.13, 3.26, 39.09], [-1.26, 2.21, 37.56], [-3.12, 3.25, 36.8], [-1.26, 4.29, 36.06], [-3.13, 3.24, 34.53], [-1.26, 4.26, 33.87], [-1.26, 2.17, 33.0], [-1.28, 4.23, 31.71], [-1.28, 2.23, 30.54], [-3.23, 3.23, 30.81]], "largest_force_eV_per_A": 0.062}, "notes_on_the_results": {"warnings": ["The Fermi level has reached r²SCAN's own conduction band, whose carriers hold it back, so the barriers are less sure. The edges are read just behind the relaxed atoms.", "A negative barrier's size isn't reliable, since the edges were corrected after the charge had settled, and the k-mesh misses the band's extremum. It means that there is little or no barrier, and that the other is about the gap.", "The joined cell has rearranged, moving an atom of Ba in BaPdS₂ by 3.0 Å and an atom of H in YH₂ by 1.2 Å, and another search could end elsewhere.", "The crystals have begun to react or mix, and the values include that. These atoms have lost at least half of their shortest bonds to their own crystal, and are bonded to the other: 2 S of BaPdS₂ (from Pd to Y) and 1 Pd of BaPdS₂ (from S to Y)."]}, "run_times": ["structure search with the learned potential PET-MAD and D3 (136 atoms): 414 s on 16 vCPUs (AMD EPYC).", "r²SCAN+rVV10 potentials and edges of a bulk crystal in our DFT code (8 atoms): 9 s on 16 vCPUs (Intel Xeon).", "HSE06 band edges of a bulk crystal in our DFT code (8 atoms): 12 s on 16 vCPUs (AMD EPYC).", "r²SCAN+rVV10 relaxation of a slab in our DFT code, 3 runs (64 to 136 atoms): 61 to 650 s each on 16 vCPUs (Intel Xeon).", "r²SCAN+rVV10 single point of a slab in our DFT code, 3 runs (64 to 136 atoms): 68 to 797 s each on 16 vCPUs (Intel Xeon)."]}